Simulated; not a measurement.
{"formula": "Gd6RhCl10", "space_group": "P-1", "property": "Bader charges", "method": {"name": "r²SCAN+rVV10, with Bader's analysis of the density", "program": "our DFT code", "known_error": "In our tests on over 100 crystals, our DFT code's and VASP's mean charges of an element differed by 0.01 e in the median, and by about 0.3 e at most, in perchlorates, where our DFT code's match a calculation with all the electrons."}, "notes": ["Sites are numbered by element in the order of the structure's list, and are given only where an element's atoms differ by 0.05 e or more.", "A Bader charge is not an oxidation state: in a salt it's usually smaller, and in an alloy it also counts how the atoms share the space.", "Our own script averages the atoms' charges, and gives any maximum of the density on a bond between two like atoms of a non-metal or metalloid to those atoms.", "The remaining notes are on the crystal's structure and ground state.", "r²SCAN+rVV10 can choose the wrong magnetic order, or give one to a crystal that really has none."], "caution": "The crystal's structure or ground state is in some doubt; see the notes after the results.", "structure": {"cell": {"a": 7.123, "b": 8.847, "c": 8.781, "alpha": 110.52, "beta": 108.3, "gamma": 96.9}, "sites": [["Gd", "2i", 0.0185, 0.8937, 0.6872], ["Gd", "2i", 0.1391, 0.7465, 0.0535], ["Gd", "2i", 0.3918, 0.2057, 0.1625], ["Rh", "1a", 0, 0, 0], ["Cl", "2i", 0.0968, 0.8341, 0.3744], ["Cl", "2i", 0.1869, 0.6339, 0.7315], ["Cl", "2i", 0.2569, 0.4572, 0.0771], ["Cl", "2i", 0.3786, 0.2884, 0.4814], ["Cl", "2i", 0.4411, 0.0774, 0.8268]], "relaxed_in": "r²SCAN+rVV10", "starting_structure": "a guess, made by putting other elements into another crystal's structure, and relaxing or resizing it with learned potentials"}, "values": {"mean_charges_e": {"Gd": 1.73, "Rh": -2.59, "Cl": -0.78}, "charges_of_unlike_sites_e": {"Gd1": 1.7, "Gd2": 1.73, "Gd3": 1.76, "Cl1": -0.78, "Cl2": -0.78, "Cl3": -0.78, "Cl4": -0.74, "Cl5": -0.81}, "mean_basin_volumes_Å3": {"Gd": 18.3, "Rh": 32.8, "Cl": 32.6}}, "ground_state": {"method": "r²SCAN+rVV10", "program": "our DFT code", "energy_above_hull_meV_per_atom": 21, "magnetic_order": "antiferromagnetic"}, "notes_on_the_results": {"notes": ["The remaining notes are on the crystal's structure and ground state.", "In r²SCAN+rVV10, a gap as narrow as this crystal's is often half the real one, or less."]}, "run_times": {"this_property": ["Our DFT code, r²SCAN+rVV10 single point with Bader charges (34 atoms, 126 k-points, spin-polarised): 14 min on 16 vCPUs (AMD EPYC)."]}}